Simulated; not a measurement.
{"material": "I4₁/a CaMoO₄(112) on Fm-3m PbSe(111)", "family": "junctions of semiconductors and insulators", "design": {"substrate": "PbSe", "film": "CaMoO4", "fit": 1}, "method": "One abrupt interface between two stoichiometric slabs in vacuum, at 0 K, with the film strained to the substrate. Indices are on the axes of each space group's standard setting. Each crystal was relaxed beforehand in r²SCAN+rVV10 in VASP. The learned potential PET-MAD ranked its faces and endings, and with D3 chose the arrangement, and but for magnetic metals and some other magnets set the film's thinning and inner displacements and each slab's far face, which DFT holds as they are. r²SCAN+rVV10 in our DFT code (PAW, 480 eV, dipole correction) relaxed up to 6 Å on each side of the interface, and the same atoms of each slab alone, for up to three pairs of endings. The values are those of the pair with the highest work of separation less the cost of its two cuts, which is the potential's less what the bare slabs gain in DFT. Band edges are those of the unstrained bulk crystals in HSE06, plus any spin–orbit shift, lined up by the atoms' potentials in each slab's middle, and followed to the interface along any field there. The spin–orbit shifts of PbSe are HSE06's own, on that build. They're how far the whole zone's edges move, against the mean potential, when the coupling is turned on. The spin–orbit shifts of CaMoO₄ are from r²SCAN in VASP.", "check_against_measurements": {"summary": "The valence offsets were compared with published measurements on 103 pairs, whatever face was measured, and the conduction offsets on 40, many of them derived from measured gaps. They were 0.91 and 0.93 eV off (root mean square). Half of the valence offsets were within 0.38 eV, but 19 missed by over 1 eV, and the worst by 3.9 eV. Sorted afterwards, those with a face that is said to be made neutral by a partly filled plane, or with a warning of a field, did no better than predicting no change, and those with a gap of over 6 eV were about 1.2 eV off. The work and the dipole are unchecked. About a fifth of the library was added after this comparison: most of its magnets, ordered alloys and semimetals, every crystal of over 24 atoms, and those with Pr, Nd or a noble gas.", "properties": {"valence offset": {"bar": "missed, with a mean error in a change of 0.92 eV, against a bar of 0.35 and 1.76 for predicting no change", "least_change_taken_as_resolved": "0.95 eV"}, "conduction offset": {"bar": "missed, with a mean error in a change of 0.70 eV, against a bar of 0.35 and 1.42 for predicting no change", "least_change_taken_as_resolved": "0.95 eV"}}}, "known_limit": "Our DFT code often warns that a k-mesh, which is shifted off Γ, lacks the crystal's symmetry. For 107 bulk crystals with that warning, the HSE06 gaps were within 0.1 eV of VASP's. Its effect on the slabs is untested.", "warnings": ["Nothing tests how far the two crystals would react in time, or whether this interface could be grown. Other faces, endings or oxygen contents can give very different values."], "caution": "Some of these results are doubtful; see the notes after them.", "substrate": {"formula": "PbSe", "space_group": "Fm-3m", "lattice_lengths_A": [6.145, 6.145, 6.145], "face": "(111)", "cells_in_the_ending": 2, "outer_planes_before_relaxing": "Pb, Se₂ at 1.8 Å", "on_the_relaxed_bare_face": "each element's outermost atom lies at a depth of 0.0 Å for Pb and 1.3 Å for Se", "hse06_gap_eV": 0.15, "r2scan_rvv10_gap_without_spin_orbit_coupling_eV": 0.57, "spin_orbit_coupling_included": true, "bare_ionisation_energy_eV": 4.07, "bare_electron_affinity_eV": 3.92}, "film": {"formula": "CaMoO4", "space_group": "I4_1/a", "lattice_lengths_A": [5.209, 5.209, 11.305], "face": "(112)", "cells_in_the_ending": 1, "outer_planes_before_relaxing": "O, O₂ at 1.0 Å, Ca₂Mo₂O at 1.7 Å, O at 2.0 Å", "on_the_relaxed_bare_face": "each element's outermost atom lies at a depth of 0.0 Å for O, 1.7 Å for Mo and 1.8 Å for Ca", "note": "The lattice lengths are the unstrained crystal's, and the bare levels the strained film's.", "hse06_gap_eV": 4.82, "r2scan_rvv10_gap_without_spin_orbit_coupling_eV": 3.75, "spin_orbit_coupling_included": true, "bare_ionisation_energy_eV": 8.47, "bare_electron_affinity_eV": 3.65}, "fit": "2 cells of CaMoO₄(112) on 6 of PbSe(111), with [1-10] along [11-2], in 98.1 Å² and 228 atoms; the film is strained by +2.2% and −3.4% in the plane and +1.0% along its normal", "values": {"valence_offset_eV": -4.6, "conduction_offset_eV": 0.07, "work_of_separation_J_per_m2": 0.24, "shortest_distance_across_A": 2.66, "interface_dipole_eV": -0.2, "alignment": "between types I and II, as the two conduction edges are nearly level"}, "standard_errors": {"valence_offset_eV": 0.2, "conduction_offset_eV": 0.2, "interface_dipole_eV": 0.2}, "definitions": {"valence_offset_eV": "The film's valence edge less the substrate's.", "conduction_offset_eV": "The film's conduction edge less the substrate's.", "work_of_separation_J_per_m2": "The energy to part the interface into two relaxed slabs, with the film still strained.", "shortest_distance_across_A": "The shortest distance between an atom of the substrate and one of the film.", "interface_dipole_eV": "How far joining raises the film's levels against the substrate's, from where a common vacuum level puts them.", "standard_errors": "Rough allowances for tied endings, a field in a slab, charge in r²SCAN's bands or a semimetal's gap on the k-mesh. They aren't statistical, and leave out the method's own error."}, "search": ["the learned potential PET-MAD, with D3's dispersion, relaxed 32 placings, and has a work of separation of 0.42 J/m² for this one", "PbSe(111) is made neutral by a partly filled outer plane, and ends, before relaxing and in 2 cells of its face, in Pb, Se₂ at 1.8 Å", "CaMoO₄ ends, before relaxing and in one cell of its face, in O, O₂ at 1.0 Å, Ca₂Mo₂O at 1.7 Å, O at 2.0 Å"], "other_endings": [], "bonding": "shortest distance across 2.66 Å (O–Pb, the film's atom first); contacts within 1.17 times their covalent radii and 0.7 Å of both atoms' shortest: none", "structure": {"cell_A": [[-6.518, -3.763, 0.0], [6.518, -11.289, 0.0], [0.0, 0.0, 60.48]], "symbols": "Pb Se Se Pb Pb Se Se Pb Pb Se Se Pb Pb Se Se Pb Pb Se Se Pb Pb Se Se Pb Pb Se Se Pb Pb Se Se Pb Pb Se Se Pb Pb Se Se Pb Pb Se Se Pb Pb Se Se Pb Pb Se Se Pb Pb Se Se Pb Pb Se Se Pb Pb Se Se Pb Pb Se Se Pb Pb Se Se Pb Pb Se Se Pb Pb Se Se Pb Pb Se Se Pb O O O O Ca Ca Mo Mo O O O O O O O O Ca Ca Mo Mo O O O O O O O O Ca Ca Mo Mo O O O O O O O O Ca Ca Mo Mo O O O O O O O O Ca Ca Mo Mo O O O O O O O O Ca Ca Mo Mo O O O O O O O O Ca Ca Mo Mo O O O O O O O O Ca Ca Mo Mo O O O O O O O O Ca Ca Mo Mo O O O O O O O O Ca Ca Mo Mo O O O O O O O O Ca Ca Mo Mo O O O O O O O O Ca Ca Mo Mo O O O O", "substrate_atoms": 84, "positions_from_the_learned_potential_A": [[2.07, -8.84, 7.7], [0.06, -9.99, 9.19], [2.08, -6.32, 9.07], [4.33, -7.54, 11.01], [-0.06, -7.55, 10.87], [2.23, -8.75, 12.77], [-2.22, -8.81, 12.7], [-0.0, -10.03, 14.51], [2.17, -6.27, 14.51], [4.35, -7.53, 16.28], [-0.0, -7.53, 16.28], [2.17, -8.78, 18.06], [-2.17, -8.78, 18.06], [-0.0, -10.03, 19.83], [2.17, -6.27, 19.83], [4.35, -7.53, 21.6], [-0.0, -7.53, 21.6], [2.17, -8.78, 23.38], [-2.17, -8.78, 23.38], [-0.0, -10.03, 25.15], [2.17, -6.27, 25.15], [-2.12, -11.26, 26.89], [-0.06, -7.54, 26.83], [2.19, -8.76, 28.73], [-2.15, -8.79, 28.72], [-0.01, -9.99, 30.37], [2.12, -6.32, 30.39], [0.14, -7.45, 31.94], [-0.1, -5.08, 7.7], [-2.11, -6.23, 9.19], [-0.09, -2.56, 9.07], [2.16, -3.78, 11.01], [-2.23, -3.79, 10.87], [0.05, -4.98, 12.77], [-4.4, -5.05, 12.7], [-2.17, -6.27, 14.51], [-0.0, -2.51, 14.51], [2.17, -3.76, 16.28], [-2.17, -3.76, 16.28], [-0.0, -5.02, 18.06], [-4.35, -5.02, 18.06], [-2.17, -6.27, 19.83], [-0.0, -2.51, 19.83], [2.17, -3.76, 21.6], [-2.17, -3.76, 21.6], [-0.0, -5.02, 23.38], [-4.35, -5.02, 23.38], [-2.17, -6.27, 25.15], [-0.0, -2.51, 25.15], [-4.34, -7.47, 26.87], [-2.23, -3.79, 26.85], [0.05, -4.98, 28.75], [-4.34, -5.01, 28.69], [-2.09, -6.22, 30.52], [-0.03, -2.51, 30.39], [-2.0, -3.69, 31.92], [-2.28, -1.32, 7.7], [2.24, -13.75, 9.19], [4.26, -10.09, 9.07], [-0.01, -0.01, 11.01], [2.11, -11.32, 10.87], [4.4, -12.51, 12.77], [-0.05, -12.57, 12.7], [2.17, -13.8, 14.51], [4.35, -10.03, 14.51], [-0.0, -0.0, 16.28], [2.17, -11.29, 16.28], [-2.17, -1.25, 18.06], [-0.0, -12.54, 18.06], [2.17, -13.8, 19.83], [4.35, -10.03, 19.83], [-0.0, -0.0, 21.6], [2.17, -11.29, 21.6], [-2.17, -1.25, 23.38], [-0.0, -12.54, 23.38], [-4.35, -2.51, 25.15], [4.35, -10.03, 25.15], [-6.47, -3.76, 26.88], [2.13, -11.32, 26.83], [4.38, -12.5, 28.76], [-0.01, -12.53, 28.73], [2.26, -13.74, 30.57], [4.28, -10.03, 30.37], [2.27, -11.17, 31.91], [2.63, -5.18, 52.78], [4.69, -8.23, 51.86], [-1.3, -9.18, 51.69], [0.95, -10.79, 51.5], [-1.03, -6.98, 50.91], [2.51, -8.91, 50.95], [2.35, -5.08, 51.12], [-0.82, -10.76, 51.1], [3.8, -10.77, 50.92], [2.81, -6.66, 50.41], [0.07, -13.18, 50.3], [0.48, -8.43, 49.72], [-1.09, -10.83, 49.33], [2.38, -11.78, 48.74], [2.92, -9.0, 48.64], [5.14, -10.61, 48.23], [3.43, -6.73, 48.01], [0.09, -12.38, 47.97], [0.13, -8.59, 47.98], [3.39, -10.55, 47.94], [-1.63, -8.52, 47.75], [0.65, -10.12, 47.27], [1.07, -7.32, 47.15], [4.66, -8.25, 46.62], [3.1, -10.62, 46.19], [-3.1, -9.68, 45.67], [0.61, -12.51, 45.53], [-0.41, -8.49, 45.11], [1.12, -10.28, 44.85], [1.1, -6.52, 44.84], [4.38, -8.37, 44.86], [-2.16, -8.42, 44.83], [2.63, -8.3, 44.59], [4.87, -9.93, 44.16], [-1.2, -10.87, 44.02], [2.38, -11.82, 43.5], [-2.45, -8.54, 43.08], [1.13, -9.49, 42.55], [1.58, -6.67, 42.42], [3.82, -8.29, 41.99], [5.35, -10.08, 41.73], [-1.19, -10.08, 41.73], [2.09, -11.94, 41.75], [2.07, -8.22, 41.72], [0.34, -11.86, 41.48], [-0.68, -7.85, 41.05], [3.03, -10.67, 40.91], [3.35, -5.97, 40.38], [1.78, -8.34, 39.96], [-1.14, -13.05, 39.4], [-0.7, -10.24, 39.27], [1.57, -11.82, 38.78], [-0.14, -7.98, 38.64], [3.03, -9.86, 38.62], [3.06, -6.06, 38.65], [-0.2, -11.78, 38.58], [1.31, -6.0, 38.3], [3.53, -7.62, 37.92], [-2.43, -8.62, 37.81], [1.07, -9.49, 37.15], [-0.55, -11.92, 36.81], [-0.08, -7.17, 36.16], [3.64, -9.96, 36.09], [2.64, -5.83, 35.59], [3.95, -7.69, 35.65], [-2.29, -7.74, 35.71], [0.77, -9.65, 35.4], [0.84, -5.79, 35.45], [-1.0, -9.57, 35.02], [1.24, -11.24, 34.79], [1.75, -8.47, 34.52], [3.91, -11.54, 33.76], [5.89, -10.83, 52.78], [1.43, -2.58, 51.86], [-4.56, -3.54, 51.69], [-2.31, -5.14, 51.5], [2.23, -12.62, 50.91], [-0.74, -3.26, 50.95], [5.61, -10.73, 51.12], [-4.07, -5.11, 51.1], [0.54, -5.12, 50.92], [-0.45, -1.02, 50.41], [-3.19, -7.54, 50.3], [-2.78, -2.79, 49.72], [-4.35, -5.19, 49.33], [-0.88, -6.14, 48.74], [-0.34, -3.35, 48.64], [1.88, -4.97, 48.23], [0.17, -1.08, 48.01], [-3.17, -6.74, 47.97], [-3.13, -2.94, 47.98], [0.13, -4.91, 47.94], [-4.89, -2.88, 47.75], [-2.61, -4.48, 47.27], [-2.19, -1.67, 47.15], [1.41, -2.61, 46.62], [-0.16, -4.98, 46.19], [-6.36, -4.04, 45.67], [-2.65, -6.87, 45.53], [-3.67, -2.85, 45.11], [-2.14, -4.63, 44.85], [4.36, -12.16, 44.84], [1.12, -2.73, 44.86], [1.1, -14.07, 44.83], [-0.63, -2.66, 44.59], [1.61, -4.28, 44.16], [-4.46, -5.23, 44.02], [-0.88, -6.17, 43.5], [0.81, -14.18, 43.08], [-2.13, -3.84, 42.55], [-1.68, -1.02, 42.42], [0.56, -2.65, 41.99], [2.09, -4.43, 41.73], [-4.45, -4.44, 41.73], [-1.17, -6.29, 41.75], [-1.19, -2.58, 41.72], [-2.92, -6.22, 41.48], [2.58, -13.49, 41.05], [-0.23, -5.03, 40.91], [0.09, -0.33, 40.38], [-1.48, -2.7, 39.96], [-4.38, -7.42, 39.4], [-3.95, -4.61, 39.31], [-1.68, -6.21, 38.79], [-3.41, -2.32, 38.68], [-0.22, -4.22, 38.65], [-0.2, -0.4, 38.65], [-3.44, -6.14, 38.6], [4.57, -11.62, 38.3], [0.29, -1.96, 37.95], [0.84, -14.23, 37.85], [-2.22, -3.87, 37.28], [-3.78, -6.27, 36.83], [3.16, -12.84, 36.27], [0.4, -4.26, 36.22], [5.94, -11.48, 35.68], [0.74, -2.02, 35.68], [0.97, -13.39, 35.72], [-2.49, -3.96, 35.52], [4.15, -11.55, 35.48], [-4.24, -3.92, 35.07], [-1.98, -5.52, 34.9], [-1.45, -2.74, 34.74], [0.55, -5.59, 33.75]], "relaxed_positions_A": [[2.07, -8.84, 7.7], [0.06, -9.99, 9.19], [2.08, -6.32, 9.07], [4.33, -7.54, 11.01], [-0.06, -7.55, 10.87], [2.23, -8.75, 12.77], [-2.22, -8.81, 12.7], [0.0, -10.03, 14.51], [2.17, -6.27, 14.51], [4.35, -7.53, 16.28], [0.0, -7.53, 16.28], [2.17, -8.78, 18.06], [-2.17, -8.78, 18.06], [0.0, -10.03, 19.83], [2.17, -6.27, 19.83], [4.35, -7.53, 21.6], [0.0, -7.53, 21.6], [2.17, -8.78, 23.38], [-2.17, -8.78, 23.38], [0.0, -10.03, 25.15], [2.17, -6.27, 25.15], [-2.15, -11.27, 26.93], [-0.06, -7.54, 26.89], [2.22, -8.74, 28.76], [-2.16, -8.78, 28.61], [-0.06, -10.03, 30.4], [2.12, -6.32, 30.49], [0.06, -7.51, 31.85], [-0.1, -5.08, 7.7], [-2.11, -6.23, 9.19], [-0.09, -2.56, 9.07], [2.16, -3.78, 11.01], [-2.23, -3.79, 10.87], [0.05, -4.98, 12.77], [-4.4, -5.05, 12.7], [-2.17, -6.27, 14.51], [0.0, -2.51, 14.51], [2.17, -3.76, 16.28], [-2.17, -3.76, 16.28], [0.0, -5.02, 18.06], [-4.35, -5.02, 18.06], [-2.17, -6.27, 19.83], [0.0, -2.51, 19.83], [2.17, -3.76, 21.6], [-2.17, -3.76, 21.6], [0.0, -5.02, 23.38], [-4.35, -5.02, 23.38], [-2.17, -6.27, 25.15], [0.0, -2.51, 25.15], [-4.35, -7.5, 26.93], [-2.21, -3.78, 26.91], [0.07, -4.98, 28.8], [-4.33, -5.0, 28.61], [-2.17, -6.26, 30.54], [-0.02, -2.52, 30.5], [-2.07, -3.72, 31.86], [-2.28, -1.32, 7.7], [2.24, -13.75, 9.19], [4.26, -10.09, 9.07], [-0.01, -0.01, 11.01], [2.11, -11.32, 10.87], [4.4, -12.51, 12.77], [-0.05, -12.57, 12.7], [2.17, -13.8, 14.51], [4.35, -10.03, 14.51], [0.0, 0.0, 16.28], [2.17, -11.29, 16.28], [-2.17, -1.25, 18.06], [0.0, -12.54, 18.06], [2.17, -13.8, 19.83], [4.35, -10.03, 19.83], [0.0, 0.0, 21.6], [2.17, -11.29, 21.6], [-2.17, -1.25, 23.38], [0.0, -12.54, 23.38], [-4.35, -2.51, 25.15], [4.35, -10.03, 25.15], [-6.5, -3.77, 26.94], [2.14, -11.32, 26.89], [4.41, -12.49, 28.79], [-0.0, -12.53, 28.62], [2.19, -13.79, 30.56], [4.31, -10.02, 30.45], [2.21, -11.2, 31.81], [2.65, -5.18, 52.74], [4.71, -8.22, 51.82], [-1.28, -9.18, 51.65], [0.97, -10.78, 51.46], [-1.0, -6.97, 50.87], [2.54, -8.9, 50.91], [2.37, -5.08, 51.08], [-0.79, -10.75, 51.06], [3.82, -10.76, 50.88], [2.83, -6.65, 50.37], [0.09, -13.17, 50.26], [0.51, -8.43, 49.68], [-1.07, -10.83, 49.28], [2.4, -11.78, 48.7], [2.94, -8.99, 48.6], [5.16, -10.61, 48.19], [3.45, -6.72, 47.97], [0.11, -12.38, 47.93], [0.16, -8.58, 47.94], [3.42, -10.54, 47.89], [-1.6, -8.52, 47.71], [0.67, -10.11, 47.23], [1.09, -7.31, 47.11], [4.69, -8.25, 46.57], [3.12, -10.61, 46.15], [-3.08, -9.68, 45.63], [0.63, -12.5, 45.49], [-0.39, -8.49, 45.07], [1.14, -10.27, 44.81], [1.12, -6.51, 44.8], [4.4, -8.37, 44.82], [-2.14, -8.41, 44.79], [2.65, -8.29, 44.55], [4.89, -9.92, 44.12], [-1.18, -10.86, 43.98], [2.4, -11.81, 43.46], [-2.42, -8.53, 43.04], [1.16, -9.48, 42.51], [1.6, -6.66, 42.37], [3.84, -8.29, 41.95], [5.37, -10.07, 41.69], [-1.16, -10.07, 41.68], [2.11, -11.93, 41.7], [2.1, -8.22, 41.67], [0.36, -11.86, 41.43], [-0.66, -7.84, 41.0], [3.05, -10.67, 40.87], [3.37, -5.97, 40.34], [1.81, -8.33, 39.92], [-1.12, -13.04, 39.39], [-0.7, -10.23, 39.25], [1.58, -11.82, 38.81], [-0.13, -7.98, 38.56], [3.05, -9.86, 38.54], [3.09, -6.05, 38.59], [-0.18, -11.77, 38.55], [1.34, -5.99, 38.29], [3.56, -7.6, 37.88], [-2.42, -8.58, 37.78], [1.08, -9.52, 37.2], [-0.52, -11.92, 36.8], [-0.11, -7.17, 36.22], [3.67, -9.96, 36.11], [2.66, -5.85, 35.63], [3.96, -7.71, 35.54], [-2.27, -7.75, 35.6], [0.78, -9.65, 35.43], [0.86, -5.82, 35.47], [-0.98, -9.6, 35.05], [1.28, -11.23, 34.84], [1.76, -8.44, 34.6], [3.93, -11.56, 33.81], [5.91, -10.82, 52.74], [1.46, -2.58, 51.82], [-4.54, -3.53, 51.65], [-2.29, -5.14, 51.46], [2.26, -12.61, 50.87], [-0.72, -3.26, 50.91], [5.63, -10.72, 51.08], [-4.05, -5.11, 51.06], [0.56, -5.12, 50.88], [-0.43, -1.01, 50.37], [-3.17, -7.53, 50.26], [-2.75, -2.78, 49.68], [-4.33, -5.18, 49.28], [-0.86, -6.13, 48.7], [-0.32, -3.34, 48.6], [1.9, -4.96, 48.19], [0.19, -1.08, 47.97], [-3.15, -6.73, 47.93], [-3.1, -2.94, 47.94], [0.16, -4.9, 47.89], [-4.86, -2.87, 47.71], [-2.59, -4.47, 47.23], [-2.16, -1.67, 47.11], [1.43, -2.6, 46.57], [-0.14, -4.97, 46.15], [-6.33, -4.03, 45.63], [-2.63, -6.86, 45.49], [-3.65, -2.84, 45.07], [-2.12, -4.62, 44.81], [4.38, -12.15, 44.8], [1.14, -2.72, 44.82], [1.12, -14.06, 44.79], [-0.61, -2.65, 44.55], [1.63, -4.28, 44.12], [-4.44, -5.22, 43.98], [-0.86, -6.17, 43.46], [0.83, -14.18, 43.04], [-2.1, -3.83, 42.51], [-1.66, -1.02, 42.37], [0.58, -2.64, 41.95], [2.11, -4.43, 41.69], [-4.42, -4.43, 41.68], [-1.15, -6.28, 41.7], [-1.16, -2.57, 41.67], [-2.9, -6.21, 41.43], [2.6, -13.49, 41.0], [-0.21, -5.02, 40.87], [0.11, -0.32, 40.34], [-1.45, -2.69, 39.92], [-4.36, -7.4, 39.38], [-3.95, -4.6, 39.28], [-1.67, -6.2, 38.81], [-3.4, -2.32, 38.61], [-0.19, -4.21, 38.57], [-0.17, -0.39, 38.6], [-3.43, -6.13, 38.56], [4.59, -11.62, 38.3], [0.32, -1.94, 37.91], [0.85, -14.19, 37.82], [-2.21, -3.9, 37.29], [-3.76, -6.28, 36.81], [3.13, -12.84, 36.31], [0.42, -4.26, 36.23], [5.96, -11.49, 35.73], [0.75, -2.04, 35.58], [0.98, -13.4, 35.63], [-2.47, -3.97, 35.52], [4.16, -11.57, 35.5], [-4.22, -3.94, 35.1], [-1.94, -5.52, 34.91], [-1.46, -2.7, 34.8], [0.58, -5.63, 33.8]], "largest_force_eV_per_A": 0.045}, "notes_on_the_results": {"warnings": ["PbSe's bare levels, and so the dipole, are those of its partly filled plane, and may be far from a real surface's. So may the line-up, where the crystals hardly bond.", "Spin–orbit coupling may close or invert PbSe's gap, so its edges may be out by a few tenths of an eV.", "In r²SCAN's narrower gaps the two crystals' bands overlap, so charge that passes between them may make the offsets too small.", "The comparison with measurements had no search of the whole zone, and took every spin–orbit shift from r²SCAN, so it doesn't test how the edges of PbSe are found here."]}, "run_times": ["structure search with the learned potential PET-MAD and D3 (228 atoms): 584 s on 16 vCPUs (AMD EPYC).", "r²SCAN+rVV10 potentials and edges of a bulk crystal in our DFT code, 2 runs (2 to 12 atoms): 4 to 6 s each on 16 vCPUs (AMD EPYC).", "HSE06 band edges of a bulk crystal in our DFT code, 2 runs (2 to 12 atoms): 6 to 10 s each on 16 vCPUs (AMD EPYC).", "r²SCAN+rVV10 relaxation of a slab in our DFT code, 3 runs (84 to 228 atoms): 101 to 788 s each on 16 vCPUs (Intel Xeon).", "r²SCAN+rVV10 single point of a slab in our DFT code (228 atoms): 291 s on 60 vCPUs (Intel Xeon).", "r²SCAN+rVV10 single point of a slab in our DFT code, 2 runs (84 to 144 atoms): 148 to 193 s each on 16 vCPUs (Intel Xeon).", "HSE06 band edges of PbSe, at listed points and over the zone, in our DFT code (2 atoms): 9 s on 16 vCPUs (Intel Xeon).", "HSE06 band edges of PbSe over the zone, without and with spin–orbit coupling, each started from r²SCAN, in our DFT code (2 atoms): 41 s on 16 vCPUs (Intel Xeon).", "HSE06 band edges of CaMoO₄, at listed points and over the zone, in our DFT code (12 atoms): 20 s on 16 vCPUs (AMD EPYC)."]}